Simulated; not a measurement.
{"formula": "Cs2PaAt6", "space_group": "Fm-3m", "property": "orbital make-up of the electronic states", "method": {"name": "r²SCAN+rVV10, with Löwdin's projections of the states", "program": "our DFT code", "known_error": "In our tests on 61 crystals, our DFT code and VASP agreed within 0.05 eV on a centre and 1 point on a share nine times in ten, but another choice of orbitals often changes a share by 10 to 60% of itself, and typically moves a centre by 0.1 eV, or by 0.3 for an early metal's d and 0.7 for a metal's p."}, "notes": ["Our DFT code projects the states on free atoms' orbitals, made orthogonal by Löwdin's method, and our own script averages over energy, so counts and shares are approximate.", "A shell's centre is the mean energy of the middle 80% of its filled states, over all its element's atoms, and its marks are the means around their 10% and 90% points. Its count includes its share of the bonds, so a formally empty shell has one too.", "Energies are from the valence-band top, and states are counted down to −12 eV, or −17 for Cs 5p, Pa 6d and At 6p. A shell may have gaps between its marks, so its centre is a mean and needn't be a level. Weight in a distant band can pull a mark far out, and the centre too.", "In reality the 5f states of Pa are much changed by spin–orbit coupling and by correlation, which are left out, so their figures are only a rough guide.", "The shares of the highest filled and the lowest empty state are means over any states that are degenerate with them. Those within 0.3 eV can differ, since a flatter band nearby can outweigh that state.", "The rest of the states lies in shells that aren't named, such as most elements' outer s, or in no orbital, as between the atoms. Most metals' empty p shells aren't projected on, so their neighbours' counts and shares take in part of that weight.", "The empty d shell of Cs isn't projected on, so the other atoms' shares take in part of that weight.", "The d shell of Pa is wide enough to take in part of the neighbours' states, so its weight in the filled states can be too high.", "These states are calculated without spin–orbit coupling, which would split At 6p and Cs 5p.", "The remaining notes are on the crystal's structure and ground state.", "Nearly all the compounds of At from which the hull is built are copies of like elements' compounds, so a missing competing phase is likelier than usual.", "Few compounds of Pa have been made, so a missing competing phase is likelier than usual.", "Spin–orbit coupling, left out unless a result names it, is strong in At. In our r²SCAN tests it raised four astatides' formation energies by 0.2 eV per At atom, lowered KAtF₄'s by as much, and narrowed the astatides' gaps by up to 0.9 eV.", "A partly filled 5f shell has several states in r²SCAN, and a calculation can end in one that is up to 0.1 eV per atom above the lowest, with another gap and another ranking of the magnetic orders.", "With moments on an open 5f shell, the gap in r²SCAN+rVV10 was typically one to two thirds of HSE06's in our tests, both without spin–orbit coupling, which may narrow them.", "With spin–orbit coupling a gap in r²SCAN+rVV10 is usually too narrow, so it needn't be nearer the real one than the gap without.", "r²SCAN+rVV10 can choose the wrong magnetic order, or give one to a crystal that really has none."], "caution": "The crystal's structure or ground state is in some doubt; see the notes after the results.", "structure": {"cell": {"a": 12.153}, "sites": [["Cs", "8c", 0.25, 0.25, 0.25], ["Pa", "4a", 0, 0, 0], ["At", "24e", 0.2563, 0, 0]], "relaxed_in": "r²SCAN+rVV10", "starting_structure": "a guess, made by putting other elements into another crystal's structure, with its cell estimated from like compounds, by learned potentials and a fit to DFT's volumes"}, "values": {"filled_shells": {"Cs 5p": {"electrons_per_atom": 6.0, "centre_eV": -9.04, "lower_mark_eV": -9.1, "upper_mark_eV": -9.0}, "Pa 6d": {"electrons_per_atom": 2.5, "centre_eV": -3.74, "lower_mark_eV": -12.7, "upper_mark_eV": -2.2}, "Pa 5f": {"electrons_per_atom": 1.9, "centre_eV": -0.78, "lower_mark_eV": -2.3, "upper_mark_eV": 0.0}, "At 6p": {"electrons_per_atom": 5.3, "centre_eV": -2.43, "lower_mark_eV": -3.5, "upper_mark_eV": -1.5}}, "shares_within_0.3_eV_of_the_valence_band_top_percent": {"Pa 5f": 100}, "shares_within_0.3_eV_of_the_conduction_band_bottom_percent": {"Pa 5f": 85, "At 6p": 12, "Pa 6d": 1, "the rest": 2}, "shares_of_the_highest_filled_state_percent": {"Pa 5f": 100}, "shares_of_the_lowest_empty_state_percent": {"Pa 5f": 89, "At 6p": 8, "the rest": 3}}, "ground_state": {"method": "r²SCAN+rVV10", "program": "our DFT code", "energy_above_hull_meV_per_atom": 0, "magnetic_order": "antiferromagnetic"}, "notes_on_the_results": {"notes": ["The highest energy at which Cs 5p holds most of the states is −9.01 eV, and the next band begins 4.50 eV above that.", "The remaining notes are on the crystal's structure and ground state.", "The ground state's moments on protactinium are the spins alone, without the orbital moments that spin–orbit coupling brings. The real moments on protactinium, and their order, may be quite different, or they may vanish.", "The spins lie 8.6 Å or more apart and hardly couple, so they would be paramagnetic at all but the lowest temperatures.", "The ground state's band edges weren't searched for again with spin–orbit coupling, so its gap with that may be too wide."]}, "run_times": {"this_property": ["Our DFT code, r²SCAN+rVV10 single point with density of states (18 atoms, 3×3×3 k-mesh, 245-point k-mesh for the density of states, spin-polarised): 1.8 min on 16 vCPUs (Intel Xeon)."]}}